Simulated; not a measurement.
{"formula": "Sr3PoO6", "space_group": "P2_1/c", "property": "Bader charges", "method": {"name": "r²SCAN, with Bader's analysis of the density", "program": "our DFT code", "known_error": "In our tests on over 100 crystals, our DFT code's and VASP's mean charges of an element differed by 0.01 e in the median, and by about 0.3 e at most, in perchlorates, where our DFT code's match a calculation with all the electrons."}, "notes": ["A Bader charge is not an oxidation state: in a salt it's usually smaller, and in an alloy it also counts how the atoms share the space.", "Our own script averages the atoms' charges, and gives any maximum of the density on a bond between two like atoms of a non-metal or metalloid to those atoms.", "The values leave out spin–orbit coupling.", "The remaining notes are on the crystal's structure and ground state.", "Nearly all the compounds of Po from which the hull is built are copies of like elements' compounds, so a missing competing phase is likelier than usual."], "caution": "The crystal's structure or ground state is in some doubt; see the notes after the results.", "values": {"mean_charges_e": {"Sr": 1.62, "Po": 2.98, "O": -1.31}, "mean_basin_volumes_Å3": {"Sr": 17.0, "Po": 11.6, "O": 15.8}}, "structure": {"cell": {"a": 5.957, "b": 6.194, "c": 10.427, "beta": 124.99}, "sites": [["Sr", "2a", 0, 0, 0], ["Sr", "4e", 0.2607, 0.0509, 0.746], ["Po", "2d", 0.5, 0, 0.5], ["O", "4e", 0.166, 0.0531, 0.2754], ["O", "4e", 0.2695, 0.6798, 0.0482], ["O", "4e", 0.3956, 0.2282, 0.0682]], "relaxed_in": "r²SCAN", "starting_structure": "a guess, made by putting other elements into another crystal's structure, with its cell estimated from like compounds, by learned potentials and a fit to DFT's volumes"}, "ground_state": {"method": "r²SCAN", "program": "our DFT code", "energy_above_hull_meV_per_atom": 0, "magnetic_order": "none"}, "notes_on_the_results": {"notes": ["The remaining notes are on the crystal's structure and ground state.", "Spin–orbit coupling narrows the gap in r²SCAN little, if at all. In our tests on such compounds of Pb, Bi or Po, that gap was typically 20 to 30% narrower than HSE06's, which may itself be too wide."]}, "run_times": {"this_property": ["Our DFT code, r²SCAN single point with Bader charges (20 atoms, 120 k-points): 23 s on 16 vCPUs (Intel Xeon)."]}}